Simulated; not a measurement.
{"property": "ideal shear strength", "host": "Hf", "host_structure": "hcp", "load": "shear on (0 0 0 1) along [1 -1 0 0]", "series": ["Ideal strengths of hcp Hf", "The ideal strength of hcp crystals in shear on (0 0 0 1) along [1 -1 0 0]"], "definition": "The crystal's (0 0 0 1) planes, whose normal is z, are sheared evenly towards [1 -1 0 0], which is x, with its atoms and the other five stresses relaxed. The ideal strength is the first peak of the true stress against the engineering strain, along a path that keeps the cell's periodicity and the symmetry that the load leaves. It is an upper bound for a crystal with no defects, and real ones usually fail far below it.", "method": "r²SCAN, PBEsol and RPBE each relaxed the crystal and followed its own path, in VASP 6.6.1 (a patched build), in a cell of 2 atoms with 9,216 k-points and Methfessel–Paxton smearing of 0.16 eV. All values are from plane waves to 600 eV and the PAW dataset Hf_sv_GW. Stresses were corrected for the basis's Pulay stress. An optimiser of ours relaxed whatever the load's symmetry leaves free, until what was left should change the stress by about 1% or 0.02 GPa, though a point, even the peak, can be some 6% high where the crystal is about to give way. The highest point was then nudged, within that symmetry, and relaxed again more tightly. A fall of under 2% or 0.12 GPa isn't counted as a peak. The peak is the highest calculated point, so its strain can be off by half a step, and its stress can be about 2% low. The runs had no spin, and at the highest stress a start from parallel moments found no lower state. r²SCAN's path was tested near its highest stress, and further back if it was unstable there. The test took the phonons by finite displacements (Phonopy), at the 16 wavevectors of a supercell of 32 atoms with 125 k-points, and long waves in every direction from the elastic constants under that stress. It misses instabilities at other wavevectors, and any that has healed by that strain. Wavevectors are in the conventional cell's reciprocal vectors. There is no spin–orbit coupling, zero-point motion or temperature.", "known_errors": "On the cases calculated so far, the main method missed its check against published measurements, most of them taken from abstracts or at second hand: a crystal's lowest limit in shear differed from the stress at an indenter's first pop-in by 38% (1.9 GPa) at the median of 22 crystals, and was the higher in 12, and the order was right in 83% of the pairs whose measurements differ by over 30%. In a sample of cases, a finer k-mesh with less smearing moved most peaks by under 1%, but several metals' by up to 7%. Where a curve pauses, the mesh can also decide whether that pause counts as the first peak, and so change the value severalfold. Single points in a second code, our DFT code, on the same structures gave most peak stresses within 2%, and all over 1 GPa within 6%. A metal's first slope is less certain than its peak. ", "peak_stress_GPa": {"r2SCAN": 6.56, "PBEsol": 5.45, "RPBE": 5.55}, "agreement": "The methods span 1.11 GPa, or 19% of their mean size.", "strain_at_the_peak_percent": {"r2SCAN": 15.4, "PBEsol": 15.8, "RPBE": 14.8}, "how_the_path_ends": {"r2SCAN, PBEsol and RPBE": "The stress passes through a smooth peak."}, "earlier_instability": "In r²SCAN no tested phonon or long wave is clearly unstable at a strain of 14.0%, where the stress is 98% of its highest.", "peak_stress_over_modulus_under_this_load_r2SCAN": 0.105, "unstrained_crystal": {"space_group": "P6_3/mmc (194)", "conventional_cell_to_which_the_indices_refer": {"r2SCAN": {"a_ang": 3.194, "c_ang": 5.037, "gamma": 120.0}, "PBEsol": {"a_ang": 3.159, "c_ang": 4.995, "gamma": 120.0}, "RPBE": {"a_ang": 3.231, "c_ang": 5.106, "gamma": 120.0}}, "modulus_under_this_load_from_the_elastic_constants_r2SCAN_GPa": 62, "the_same_from_a_parabola_through_the_path's_first_three_points_r2SCAN_GPa": 63, "structure_r2SCAN": {"cell_ang": [[2.766, 1.597, 0.0], [-2.766, 1.597, 0.0], [0.0, 0.0, 5.037]], "atoms_ang": ["Hf -0.922 1.597 1.259", "Hf 0.922 1.597 3.778"]}}, "path_r2SCAN": {"columns": ["strain_percent", "stress_GPa", "energy_meV_per_atom", "volume_change_percent", "strain_along_z_percent", "the_Hf–Hf_bond_that_stretches_most_ang"], "rows": ["0.0 | 0.0 | 0.0 | 0.0 | 0.0 | 3.121", "1.4 | 0.87 | 0.8 | 0.0 | 0.0 | 3.142", "3.5 | 2.16 | 5.3 | 0.0 | 0.1 | 3.176", "7.0 | 4.12 | 20.7 | 0.0 | 0.2 | 3.239", "10.5 | 5.62 | 44.6 | -0.1 | 0.5 | 3.309", "12.2 | 6.11 | 58.9 | -0.2 | 0.7 | 3.36", "14.0 | 6.43 | 74.2 | -0.2 | 0.9 | 3.417", "15.4 | 6.56 | 86.9 | -0.2 | 1.0 | 3.473", "17.5 | 6.33 | 105.9 | -0.2 | 1.3 | 3.571", "21.0 | -0.72 | 116.6 | 0.7 | 2.3 | 3.969"]}, "tests_of_stability_r2SCAN": {"columns": ["strain_percent", "lowest_phonon", "stiffness_of_the_softest_long_wave_GPa"], "rows": ["14.0 | 1.35 THz at q = (0.5, -0.5, 0) | 11.8"]}, "path_PBEsol_strain_percent_and_stress_GPa": "0.0 0.0; 1.4 0.74; 3.5 1.81; 7.0 3.39; 10.5 4.59; 12.2 5.03; 14.0 5.33; 15.8 5.45; 17.5 5.33; 21.0 -0.49", "path_RPBE_strain_percent_and_stress_GPa": "0.0 0.0; 1.4 0.78; 3.5 1.92; 7.0 3.63; 10.5 4.9; 12.2 5.3; 14.0 5.54; 14.8 5.55; 15.8 5.52; 17.5 5.02", "at_the_highest_stress_r2SCAN": {"space_group": "C2/m (12)", "stresses_xx_yy_zz_yz_xz_xy_GPa_tension_positive": [0.0, 0.0, 0.0, 0.0, 6.56, 0.0], "bonds_in_the_cell_with_their_lengths_unstrained_and_here_ang": ["1 Hf–Hf: 3.12 to 3.47", "2 Hf–Hf: 3.12 to 3.20", "2 Hf–Hf: 3.19 to 3.18", "4 Hf–Hf: 3.19 to 3.17", "2 Hf–Hf: 3.12 to 3.05", "1 Hf–Hf: 3.12 to 2.96"], "structure": {"cell_ang": [[2.746, 1.589, 0.0], [-2.746, 1.589, 0.0], [0.776, 0.0, 5.088]], "atoms_ang": ["Hf -0.779 1.589 1.258", "Hf 1.555 1.589 3.830"]}}, "run_times": ["r²SCAN relaxation of the crystal, in VASP (2 atoms): 469 s on 16 vCPUs (AMD EPYC).", "r²SCAN relaxations along the path, in VASP, 4 runs (2 atoms): 1,291 to 2,266 s each on 16 vCPUs (AMD EPYC, Intel Xeon).", "r²SCAN single point at the peak, and a trial of moments, in VASP (2 atoms): 1,785 s on 16 vCPUs (Intel Xeon).", "r²SCAN phonons and stiffness of the unstrained crystal, in VASP (36 atoms): 7,077 s on 32 vCPUs (AMD EPYC).", "r²SCAN phonons and stiffness of the strained crystal, in VASP (32 atoms): 12,609 s on 32 vCPUs (AMD EPYC).", "PBEsol relaxation of the crystal, in VASP (2 atoms): 74 s on 16 vCPUs (AMD EPYC).", "PBEsol relaxations along the path, in VASP, 3 runs (2 atoms): 656 to 1,310 s each on 16 vCPUs (AMD EPYC).", "RPBE relaxation of the crystal, in VASP (2 atoms): 74 s on 16 vCPUs (AMD EPYC).", "RPBE relaxations along the path, in VASP, 2 runs (2 atoms): 714 to 1,273 s each on 16 vCPUs (AMD EPYC)."]}